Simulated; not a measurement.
{"series": "Pairs of Zr on a site of Y with a defect on a site of O in bixbyite Y2O3, at the charge +1", "what_changes": "the partner", "about": "These values are gathered from the members' own records, and the series may have further members that aren't given here. A pair of members is compared in the methods that have both. The methods disagree on it if two put it in opposite orders, each by more than any stated margin, and it's otherwise too close to tell if one is within that margin. Signs are counted likewise. A percentage is null where the mean size is within the margin. Agreement between methods doesn't show that they're right.", "quantities": [{"quantity": "the relaxation volume with the Fermi level tied to the conduction band's edge, in Å³", "methods_and_checks": ["Plane-wave PAW DFT, from supercells' stresses, with each method on its own lattice. Against measurements, and as a share of their mean size, HSE06 missed the volumes of 12 dopants in Si, Ge, GaAs and diamond by 20% on average, the pressure shifts of 16 levels in Si, Ge, GaAs and InP by 19%, and the traceless dipoles of 6 defects in Si and diamond by 26%, with every clear sign right. Most of those levels' shifts are largely the band's own. No other host was checked, and so no oxide or nitride."], "members": [{"member": "F on a site of O", "HSE06": 2.4, "DD-r²SCAN": 2.2, "r²SCAN": 1.9}, {"member": "a vacancy of O", "HSE06": -1.0, "DD-r²SCAN": -1.0, "r²SCAN": -1.1, "HSEsol": -1.0}], "agreement": {"margin": 0.7, "all methods": {"on_each_member's_sign": {"agree": 2, "disagree": 0}, "on_each_pair's_order": {"agree": 1, "disagree": 0}}, "DD-r²SCAN against HSE06": {"on_each_member's_sign": {"agree": 2, "disagree": 0}, "on_each_pair's_order": {"agree": 1, "disagree": 0}, "mean_difference": -0.1, "mean_absolute_difference_as_percent_of_the_mean_size": 5.9, "mean_absolute_difference_in_changes_between_members_as_percent_of_their_mean_size": 5.9}, "r²SCAN against HSE06": {"on_each_member's_sign": {"agree": 2, "disagree": 0}, "on_each_pair's_order": {"agree": 1, "disagree": 0}, "mean_difference": -0.3, "mean_absolute_difference_as_percent_of_the_mean_size": 17.6, "mean_absolute_difference_in_changes_between_members_as_percent_of_their_mean_size": 11.8}}}]}